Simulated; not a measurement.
{"reaction": "Ti(N(CH3)2)4 + AlI3 → Ti(N(CH3)2)3I + Al(N(CH3)2)I2", "what": "Exchange of ligands in the gas: N(CH3)2 on Ti changes places with I on the Al of AlI3.", "about": "One reaction of two uncharged molecules in the gas. The first is a precursor for atomic layer or chemical vapour deposition, a fragment of one or the product of its earlier exchanges, and the other a co-reactant, etchant, by-product or radical that it may meet. Such reactions run where doses overlap, and are only analogues of those on a surface. The reaction was listed by rule, so the same pair may react faster in another way, and its molecules may never have been made. Each is taken as a monomer, though some, such as BH3 and many of Al's, dimerise. Formulas show which atoms are joined, and no multiple bonds.", "method": {"program": "PySCF 2.15.1, in Gaussian basis sets with density fitting. Elements beyond Kr have scalar-relativistic core potentials, and lighter ones no relativity.", "search": "The learned potential OrbMol-v2 searched each molecule's shapes, conformers and spins. It sought the path from random guesses with the bonds half made, and by drawing the free molecules together, and followed each saddle down on both sides. Isomers of one complex are taken to interconvert freely.", "structures": "The lowest few forms of each molecule and the lowest path's saddles were relaxed in ωB97X-D3(BJ), in def2-TZVP with def2-SVP on C and H. So were that path's intermediates, and the reactants' complex and the deepest one where the potential binds them by over 34 kJ/mol, in one whole spin. That functional also gave the harmonic vibrations (by finite differences), the dipoles, the Mayer bond orders and the Hirshfeld charges, whose free atoms are spherical, spin-restricted Hartree–Fock ones.", "energies": "Single points on those structures in def2-TZVPD, with no counterpoise correction. ωB97M-V is the main method, and each molecule has the spin that is lowest in it. Open shells are unrestricted, and so is a singlet saddle, pair's complex or molecule with a partly filled d shell, where ωB97X-D3(BJ) finds that lower. Those states were tested for stability only in that functional, from which the others start. The d⁰ molecules of Cr, Ru and Os were tested too, unless a doubt says otherwise, but are taken as open shells only where all four functionals prefer that by 8 kJ/mol or more, since exact exchange favours it. Other singlet molecules are restricted and untested. r²SCAN has no exact exchange, and usually puts barriers too low. Spin–orbit coupling is left out, but for the levels of free O, OH and halogen atoms, which are from separate first-order PBE0 runs in our DFT code.", "thermal_terms": "Ideal gases at 1 bar, of rigid rotors with unscaled harmonic vibrations, each in one conformer. The entropy of modes under about 100 cm⁻¹ is damped by Grimme's formula. All the methods share these terms.", "rates": "Transition-state theory from the free reactants over each saddle, with Eckart's tunnelling. That is in series with their meeting, as hard spheres 5 Å across, and with the products' parting, by detailed balance with such a meeting (or for a single product, with its falling apart at kT/h). They're forward rates, in the limit of high pressure, with any complex in a steady state. An error of 10 kJ/mol changes one eightfold at 300 °C. The shared entropies' error can be tenfold too, and isn't in the spread."}, "known_errors": ["Against measurements on small molecules, ωB97M-V missed three of our five marks. Its reaction enthalpies are off by 7 kJ/mol on average (8%) in 27 cases with no transition metal, which passed, and by 20 (24%) in 14 with one, which missed. Its 16 rates of abstraction are off threefold on average, which passed. Its 12 other rates are off twentyfold, and their changes between like cases by 106%, which missed. The worst are its only two of transition metals: Ti(NMe2)4 with NH3 is ten million times too slow, for no known reason, and Fe(CO)4 with H2, which changes spin, 20,000 times too fast. Its 20 activation energies are off by 7 kJ/mol (42%), which missed. In that order CCSD(T), which lacks that Ti case, is off by 6%, 16%, elevenfold, eightfold and 21%. Four more cases have no calculated rate. Nearly all the rates are of silanes and germanes, and none is of Mo, W, Ru, Rh or Ir, nor of an exchange between centres, a silylation, an addition to an oxo or a transfer of O.", "In 47 random cases with a rate, most of them small, a separate search from other random starts gave one over ten times higher in 1 (2%), by 300,000 times, and over ten times lower in 2.", "DFT refines only the potential's lowest saddle for a stage, unless that fails. "], "molecules": {"Ti(N(CH3)2)4": {"spin": "singlet", "reacting_bonds": ["Ti–N 1.90 Å, order 0.96"], "dipole_D": 0.0, "symmetry_number": 2}, "AlI3": {"spin": "singlet", "reacting_bonds": ["Al–I 2.43 Å, order 1.29"], "charges_e": ["Al +0.35"], "dipole_D": 0.01, "symmetry_number": 6}, "Ti(N(CH3)2)3I": {"spin": "singlet", "reacting_bonds": ["Ti–I 2.63 Å, order 0.97"], "dipole_D": 4.32, "symmetry_number": 3}, "Al(N(CH3)2)I2": {"spin": "singlet", "reacting_bonds": ["Al–N 1.76 Å, order 1.26"], "charges_e": ["Al +0.43"], "dipole_D": 2.12, "symmetry_number": 2}}, "reaction_enthalpy_at_298_K_kJ_mol": {"ωB97M-V": -63.2, "PW6B95-D3(BJ)": -65.1, "PBE0-D3(BJ)": -60.2, "r²SCAN-D4": -62.6, "range": "4.9 kJ/mol, 8% of their mean size", "signs": "agree"}, "of_which_zero_point_kJ_mol": 6.2, "reaction_entropy_at_298_K_J_mol_K": -3.9, "ωB97M-V_reaction_free_energy_at_1_bar_kJ_mol": {"100 °C": -62.3, "200 °C": -62.6, "300 °C": -63.0, "400 °C": -63.5}, "paths": [{"whole_spin": "singlet", "tries": 88, "path": "The lowest found. A lower one may exist.", "stages": [{"no_barrier": "On the potential the free products can fall together into the reactants' complex with no barrier. ωB97X-D3(BJ) single points at 25 places on that approach, from +6 to -134 kJ/mol over those molecules in their lowest spins, show none over 4 kJ/mol, though one between two of them wouldn't show, and that functional and basis tend to bind more than ωB97M-V does."}], "lowest_complexes_found": [{"what": "the products' complex", "enthalpy_over_the_free_reactants_at_298_K_kJ_mol": {"ωB97M-V": -222.2, "PW6B95-D3(BJ)": -229.0, "PBE0-D3(BJ)": -216.0, "r²SCAN-D4": -201.5, "range": "27.5 kJ/mol, 13% of their mean size", "signs": "agree"}, "entropy_at_298_K_J_mol_K": -241.5, "parting": ["Ti–N 2.24 Å, order 0.44", "Al–I 5.05 Å, order 0.00"], "forming": ["Ti–I 2.69 Å, order 1.10", "Al–N 1.89 Å, order 0.75"], "other_bonds_between_the_two": ["N–Al 1.90 Å, order 0.73"], "charge_on_the_first_reactants_atoms_e": 0.28}, {"what": "the reactants' complex", "enthalpy_over_the_free_reactants_at_298_K_kJ_mol": {"ωB97M-V": -181.4, "PW6B95-D3(BJ)": -184.7, "PBE0-D3(BJ)": -177.1, "r²SCAN-D4": -162.2, "range": "22.5 kJ/mol, 13% of their mean size", "signs": "agree"}, "entropy_at_298_K_J_mol_K": -224.9, "parting": ["Ti–N 2.14 Å, order 0.51", "Al–I 2.50 Å, order 1.05"], "forming": ["Ti–I 3.94 Å, order 0.08", "Al–N 1.92 Å, order 0.66"], "charge_on_the_first_reactants_atoms_e": 0.29}]}], "rates": {"no_saddle": "The methods enter only by the reaction's free energy, so their agreement says nothing of the rate's error.", "°C": [100, 200, 300, 400], "log10_rate_constant_cm3_per_molecule_and_s": {"hard spheres": [-9.7, -9.7, -9.6, -9.6]}, "ωB97M-V_log10_chance_per_collision": [0.0, 0.0, 0.0, 0.0], "ωB97M-V_limited_at_300_°C_by": "the reactants' meeting, so this is only a ceiling, and the need to line up can make the real rate far lower"}, "doubts": ["Some of these results are doubtful; see the notes after them."], "notes_on_the_results": {"doubts": ["At 100 °C and 1 bar a complex's free energy in ωB97M-V is 70 kJ/mol under both the free reactants' and the products'. So once collisions have cooled it the pair can be held there, and the products may come far more slowly than this rate, which counts only free reactants."]}, "run_times": ["search over shapes, conformers and spins, with the learned potential OrbMol-v2, 2 runs (29 to 37 atoms): 112 to 196 s each on 16 vCPUs (AMD EPYC, Intel Xeon).", "ωB97X-D3(BJ) relaxations and vibrations, and single points in four functionals, in PySCF, 2 runs (29 to 37 atoms): 3,451 to 5,897 s each on 16 vCPUs (AMD EPYC, Intel Xeon).", "search over shapes, conformers and spins, with the learned potential OrbMol-v2, 2 runs (4 to 12 atoms): 13 to 41 s each on 4 vCPUs (AMD EPYC).", "ωB97X-D3(BJ) relaxations and vibrations, and single points in four functionals, in PySCF, 2 runs (4 to 12 atoms): 127 to 659 s each on 8 vCPUs (AMD EPYC).", "search for a reaction's path, with the learned potential OrbMol-v2 (41 atoms): 2,317 s on 16 vCPUs (AMD EPYC).", "ωB97X-D3(BJ) single points along a path, in PySCF (41 atoms): 3,131 s on 32 vCPUs (AMD EPYC).", "ωB97X-D3(BJ) relaxation of a complex, its vibrations, and single points in four functionals, in PySCF, 2 runs (41 atoms): 14,515 to 18,176 s each on 32 vCPUs (AMD EPYC)."]}